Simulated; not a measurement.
{"material": "I4/mmm Pt₂Si(100) on Fm-3m GeTe(100)", "family": "metals on semiconductors and insulators", "design": {"substrate": "GeTe Fm-3m", "film": "Pt2Si", "fit": 1}, "method": "One abrupt interface between two stoichiometric slabs in vacuum, at 0 K, with the film strained to the substrate. Indices are on the axes of each space group's standard setting. Each crystal was relaxed beforehand in r²SCAN+rVV10 in VASP. The learned potential PET-MAD ranked its faces and endings, and with D3 chose the arrangement, and but for magnetic metals and some other magnets set the film's thinning and inner displacements and each slab's far face, which DFT holds as they are. r²SCAN+rVV10 in our DFT code (PAW, 480 eV, dipole correction) relaxed up to 6 Å on each side of the interface, and the same atoms of each slab alone, for up to three pairs of endings. The values are those of the pair with the highest work of separation less the cost of its two cuts, which is the potential's less what the bare slabs gain in DFT. Band edges are those of the unstrained bulk crystals in HSE06, plus any spin–orbit shift from r²SCAN in VASP, lined up by the atoms' potentials in each slab's middle, and followed to the interface along any field there.", "check_against_measurements": {"summary": "The barriers were compared with published measurements on 249 pairs, whatever face was measured and with a pair's two barriers related by its measured gap, and were 0.45 eV off for electrons and 0.53 for holes (root mean square), with the largest misses on wide gaps. Their differences between two substrates under one metal beat predicting none, though for electrons only narrowly without the gaps of over 5 eV, but those between two metals on one substrate didn't: they were 0.44 eV off against 0.38, though 70% of those measured at 0.2 eV or more had the right sign. The works were compared with those of 62 pairs, mostly from liquid drops on ceramics or glass and then raised by 28% (the median by which the solid metals' calculated surface energies exceed their liquids' measured surface tensions), and were 0.76 J/m² too high on average, most of all on nitrides, SiC and diamond, and their differences were worse than predicting none (1.04 against 0.54 J/m²). The dipole is unchecked. Where two metals' barriers were calculated to differ by 0.65 eV or more, the measured difference was typically a third of that, so a ranking of metals is the calculation's, and may not hold in real contacts. The 25 electron barriers that were calculated at 0.6 eV or less, with 1.5 eV or more for holes, were 0.5 eV too low on average. About a fifth of the library was added after this comparison: most of its magnets, ordered alloys and semimetals, every crystal of over 24 atoms, and those with Pr, Nd or a noble gas. Eleven electron barriers with those metals, seven of them Cr's, were then 0.77 eV off, or 0.43 without Cr on BN, which was 2.2 eV too low. Three more were stopped unfinished.", "properties": {"electron barrier": {"bar": "missed, with an error in a change of substrate of 0.63 eV, against a bar of 0.40 and 1.31 for predicting no change", "least_change_taken_as_resolved": "0.65 eV"}, "hole barrier": {"bar": "missed, with an error in a change of substrate of 0.80 eV, against a bar of 0.40 and 1.71 for predicting no change", "least_change_taken_as_resolved": "0.8 eV"}}, "failed": {"a barrier's change between two metals on one substrate": "an error of 0.44 eV, against a bar of 0.40 and 0.38 for predicting no change", "work of separation": "an error in a change of 1.04 J/m², against a bar of 0.45 and 0.54 for predicting no change"}}, "known_limit": "Against measurements of liquid metals on crystals with a gap, this method's works of separation did worse than predicting no change. They are those of ideal, clean faces, and can be many times the measured ones, above all on diamond, SiC and nitrides. Our DFT code often warns that a k-mesh, which is shifted off Γ, lacks the crystal's symmetry. For 107 bulk crystals with that warning, the HSE06 gaps were within 0.1 eV of VASP's. Its effect on the slabs is untested.", "warnings": ["Spin–orbit coupling may close or invert GeTe's gap, which these edges don't allow for, so they may be out by a few tenths of an eV.", "Nothing tests how far the two crystals would react in time, or whether this interface could be grown. Other faces, endings or oxygen contents can give very different values."], "caution": "Some of these results are doubtful; see the notes after them.", "substrate": {"formula": "GeTe", "space_group": "Fm-3m", "lattice_lengths_A": [5.945, 5.945, 5.945], "face": "(100)", "cells_in_the_ending": 1, "outer_planes_before_relaxing": "GeTe, GeTe at 3.0 Å", "on_the_relaxed_bare_face": "each element's outermost atom lies at a depth of 0.0 Å for Te and 0.2 Å for Ge", "hse06_gap_eV": 0.28, "r2scan_rvv10_gap_without_spin_orbit_coupling_eV": 0.12, "spin_orbit_coupling_included": true, "bare_ionisation_energy_eV": 4.3, "bare_electron_affinity_eV": 4.02}, "film": {"formula": "Pt2Si", "space_group": "I4/mmm", "lattice_lengths_A": [3.938, 3.938, 5.954], "face": "(100)", "cells_in_the_ending": 1, "outer_planes_before_relaxing": "Pt₂Si, Pt₂Si at 2.0 Å", "on_the_relaxed_bare_face": "each element's outermost atom lies at a depth of 0.0 Å for Si and 0.1 Å for Pt", "note": "The lattice lengths are the unstrained crystal's, and the bare levels the strained film's.", "bare_work_function_eV": 5.34}, "fit": "3 cells of Pt₂Si(100) on 4 of GeTe(100), with [001] along [001], in 70.7 Å² and 118 atoms; the film is strained by +0.6% and −0.2% in the plane and −0.2% along its normal", "values": {"electron_barrier_eV": 0.47, "hole_barrier_eV": -0.19, "work_of_separation_J_per_m2": 1.42, "shortest_distance_across_A": 2.46, "interface_dipole_eV": 0.86}, "standard_errors": {"electron_barrier_eV": 0.2, "hole_barrier_eV": 0.2, "interface_dipole_eV": 0.2}, "definitions": {"electron_barrier_eV": "The substrate's conduction edge less the Fermi level.", "hole_barrier_eV": "The Fermi level less the substrate's valence edge.", "work_of_separation_J_per_m2": "The energy to part the interface into two relaxed slabs, with the film still strained.", "shortest_distance_across_A": "The shortest distance between an atom of the substrate and one of the film.", "interface_dipole_eV": "How far joining raises the film's levels against the substrate's, from where a common vacuum level puts them.", "standard_errors": "Rough allowances for tied endings, a field in a slab, charge in r²SCAN's bands or a semimetal's gap on the k-mesh. They aren't statistical, and leave out the method's own error."}, "search": ["the learned potential PET-MAD, with D3's dispersion, relaxed 32 placings, and has a work of separation of 1.42 J/m² for this one", "GeTe ends, before relaxing and in one cell of its face, in GeTe, GeTe at 3.0 Å", "Pt₂Si ends, before relaxing and in one cell of its face, in Pt₂Si, Pt₂Si at 2.0 Å"], "other_endings": [], "bonding": "shortest distance across 2.46 Å (Pt–Ge, the film's atom first); contacts within 1.17 times their covalent radii and 0.7 Å of both atoms' shortest: Pt–Ge 7.1 per nm² at 2.46–2.73 Å, Pt–Te 4.2 per nm² at 2.69–2.82 Å", "structure": {"cell_A": [[4.204, 4.204, 0.0], [-8.407, 8.407, 0.0], [0.0, 0.0, 48.0]], "symbols": "Ge Te Ge Te Ge Te Ge Te Ge Te Ge Te Ge Te Ge Te Ge Te Ge Te Ge Te Ge Te Ge Te Ge Te Ge Te Ge Te Ge Te Ge Te Ge Te Ge Te Ge Te Ge Te Ge Te Ge Te Ge Te Ge Te Ge Te Ge Te Ge Te Ge Te Ge Te Ge Te Pt Pt Si Pt Pt Si Pt Pt Si Pt Pt Si Pt Pt Si Pt Pt Si Pt Pt Si Pt Pt Si Pt Pt Si Pt Pt Si Pt Pt Si Pt Pt Si Pt Pt Si Pt Pt Si Pt Pt Si Pt Pt Si Pt Pt Si Pt Pt Si", "substrate_atoms": 64, "positions_from_the_learned_potential_A": [[-2.1, 6.47, 7.51], [0.0, 8.29, 7.34], [-4.21, 4.3, 10.18], [-2.1, 6.2, 10.29], [-2.1, 6.31, 13.32], [-4.2, 4.2, 13.32], [0.0, 8.41, 16.29], [-2.1, 6.31, 16.29], [-2.1, 6.31, 19.26], [0.0, 8.41, 19.26], [0.0, 8.41, 22.23], [-2.1, 6.31, 22.23], [-2.07, 6.07, 25.2], [-4.2, 4.23, 25.15], [0.1, 8.12, 28.39], [-2.02, 6.28, 28.13], [-6.3, 6.47, 7.51], [-4.2, 8.29, 7.34], [-4.21, 8.5, 10.18], [-2.1, 10.41, 10.29], [-2.1, 10.51, 13.32], [-4.2, 8.41, 13.32], [-4.2, 8.41, 16.29], [-2.1, 10.51, 16.29], [-2.1, 10.51, 19.26], [-4.2, 8.41, 19.26], [-4.2, 8.41, 22.23], [-2.1, 10.51, 22.23], [-2.11, 10.28, 25.14], [-4.22, 8.42, 25.17], [-4.04, 8.35, 28.47], [-2.18, 10.47, 28.15], [2.1, 2.27, 7.51], [-4.2, 12.49, 7.34], [-0.0, 0.09, 10.18], [-6.3, 10.41, 10.29], [2.1, 2.1, 13.32], [0.0, 0.0, 13.32], [0.0, 0.0, 16.29], [2.1, 2.1, 16.29], [2.1, 2.1, 19.26], [0.0, 0.0, 19.26], [0.0, 0.0, 22.23], [2.1, 2.1, 22.23], [-6.32, 10.3, 25.15], [0.0, 0.03, 25.18], [-4.26, 12.38, 28.37], [-6.25, 10.45, 28.12], [-2.1, 2.27, 7.51], [0.0, 4.08, 7.34], [-0.0, 4.3, 10.18], [2.1, 6.2, 10.29], [2.1, 6.31, 13.32], [0.0, 4.2, 13.32], [-0.0, 4.2, 16.29], [2.1, 6.31, 16.29], [2.1, 6.31, 19.26], [-0.0, 4.2, 19.26], [-0.0, 4.2, 22.23], [2.1, 6.31, 22.23], [2.09, 6.09, 25.2], [0.0, 4.22, 25.13], [0.23, 4.2, 28.78], [-2.08, 2.1, 27.98], [-5.5, 9.65, 40.58], [-3.52, 11.63, 40.58], [2.49, 3.63, 40.66], [3.56, 4.7, 38.65], [1.43, 2.56, 38.65], [-6.61, 8.54, 38.77], [-5.57, 9.58, 36.72], [-3.46, 11.69, 36.72], [2.49, 3.63, 36.72], [3.53, 4.68, 34.76], [1.43, 2.6, 34.75], [-6.62, 8.55, 34.77], [-5.56, 9.65, 32.84], [-3.48, 11.65, 32.87], [2.49, 3.64, 32.7], [3.65, 4.68, 30.8], [1.4, 2.66, 30.69], [-6.6, 8.55, 31.02], [0.1, 4.04, 40.58], [2.08, 6.02, 40.58], [-0.31, 6.43, 40.66], [0.76, 7.5, 38.65], [-1.38, 5.37, 38.65], [-1.01, 2.93, 38.77], [0.04, 3.98, 36.72], [2.14, 6.08, 36.72], [-0.31, 6.43, 36.72], [0.74, 7.47, 34.75], [-1.34, 5.37, 34.75], [-1.01, 2.93, 34.75], [0.05, 3.99, 32.76], [2.12, 6.05, 32.8], [-0.31, 6.42, 32.7], [0.78, 7.57, 30.82], [-1.3, 5.36, 30.68], [-1.04, 2.87, 30.91], [-2.7, 6.85, 40.58], [-0.72, 8.82, 40.58], [-3.11, 9.24, 40.66], [-2.05, 10.3, 38.65], [-4.18, 8.17, 38.65], [-3.81, 5.73, 38.77], [-2.77, 6.78, 36.72], [-0.66, 8.89, 36.72], [-3.11, 9.24, 36.72], [-2.06, 10.29, 34.79], [-4.16, 8.18, 34.76], [-3.8, 5.73, 34.77], [-2.71, 6.79, 32.84], [-0.7, 8.87, 32.86], [-3.11, 9.24, 32.75], [-2.03, 10.29, 30.83], [-4.24, 8.11, 30.91], [-3.8, 5.74, 30.99]], "relaxed_positions_A": [[-2.1, 6.47, 7.51], [0.0, 8.29, 7.34], [-4.21, 4.3, 10.18], [-2.1, 6.2, 10.29], [-2.1, 6.31, 13.32], [-4.2, 4.2, 13.32], [0.0, 8.41, 16.29], [-2.1, 6.31, 16.29], [-2.1, 6.31, 19.26], [0.0, 8.41, 19.26], [0.0, 8.41, 22.23], [-2.1, 6.31, 22.23], [-2.06, 6.04, 25.22], [-4.18, 4.19, 25.13], [0.11, 8.1, 28.4], [-2.01, 6.3, 28.16], [-6.3, 6.47, 7.51], [-4.2, 8.29, 7.34], [-4.21, 8.5, 10.18], [-2.1, 10.41, 10.29], [-2.1, 10.51, 13.32], [-4.2, 8.41, 13.32], [-4.2, 8.41, 16.29], [-2.1, 10.51, 16.29], [-2.1, 10.51, 19.26], [-4.2, 8.41, 19.26], [-4.2, 8.41, 22.23], [-2.1, 10.51, 22.23], [-2.1, 10.24, 25.15], [-4.21, 8.38, 25.12], [-4.09, 8.27, 28.44], [-2.18, 10.44, 28.15], [2.1, 2.27, 7.51], [-4.2, 12.49, 7.34], [-0.0, 0.09, 10.18], [-6.3, 10.41, 10.29], [2.1, 2.1, 13.32], [0.0, 0.0, 13.32], [0.0, 0.0, 16.29], [2.1, 2.1, 16.29], [2.1, 2.1, 19.26], [0.0, 0.0, 19.26], [0.0, 0.0, 22.23], [2.1, 2.1, 22.23], [-6.31, 10.27, 25.15], [0.01, -0.01, 25.14], [-4.29, 12.37, 28.39], [-6.24, 10.47, 28.14], [-2.1, 2.27, 7.51], [0.0, 4.08, 7.34], [-0.0, 4.3, 10.18], [2.1, 6.2, 10.29], [2.1, 6.31, 13.32], [0.0, 4.2, 13.32], [0.0, 4.2, 16.29], [2.1, 6.31, 16.29], [2.1, 6.31, 19.26], [0.0, 4.2, 19.26], [0.0, 4.2, 22.23], [2.1, 6.31, 22.23], [2.14, 6.08, 25.22], [0.03, 4.19, 25.14], [0.29, 4.22, 28.83], [-1.96, 2.18, 28.0], [-5.52, 9.64, 40.59], [-3.54, 11.62, 40.59], [2.48, 3.63, 40.67], [3.54, 4.69, 38.66], [1.41, 2.56, 38.66], [-6.63, 8.53, 38.78], [-5.59, 9.58, 36.73], [-3.48, 11.68, 36.73], [2.47, 3.62, 36.74], [3.51, 4.67, 34.76], [1.4, 2.59, 34.75], [-6.64, 8.54, 34.78], [-5.58, 9.64, 32.84], [-3.49, 11.64, 32.87], [2.47, 3.63, 32.72], [3.63, 4.66, 30.8], [1.38, 2.63, 30.73], [-6.62, 8.52, 31.0], [0.08, 4.04, 40.59], [2.06, 6.01, 40.59], [-0.33, 6.43, 40.67], [0.74, 7.49, 38.66], [-1.4, 5.36, 38.66], [-1.03, 2.92, 38.78], [0.02, 3.97, 36.73], [2.12, 6.08, 36.73], [-0.33, 6.43, 36.74], [0.72, 7.47, 34.75], [-1.36, 5.36, 34.75], [-1.04, 2.92, 34.76], [0.02, 3.97, 32.77], [2.1, 6.04, 32.8], [-0.32, 6.41, 32.72], [0.74, 7.58, 30.83], [-1.33, 5.34, 30.72], [-1.09, 2.85, 30.87], [-2.72, 6.84, 40.59], [-0.74, 8.82, 40.59], [-3.13, 9.23, 40.67], [-2.07, 10.3, 38.66], [-4.2, 8.16, 38.66], [-3.83, 5.73, 38.78], [-2.79, 6.77, 36.73], [-0.68, 8.88, 36.73], [-3.13, 9.23, 36.74], [-2.07, 10.29, 34.79], [-4.18, 8.18, 34.76], [-3.82, 5.72, 34.78], [-2.73, 6.78, 32.84], [-0.72, 8.87, 32.86], [-3.13, 9.23, 32.76], [-2.06, 10.29, 30.83], [-4.25, 8.12, 30.89], [-3.83, 5.74, 30.98]], "largest_force_eV_per_A": 0.021}, "notes_on_the_results": {"warnings": ["The Fermi level has reached r²SCAN's own valence band, whose carriers hold it back, so the barriers are less sure. The edges are read just behind the relaxed atoms.", "A negative barrier's size isn't reliable, since the edges were corrected after the charge had settled, and the k-mesh misses the band's extremum. It means that there is little or no barrier, and that the other is about the gap."]}, "run_times": ["structure search with the learned potential PET-MAD and D3 (118 atoms): 160 s on 16 vCPUs (AMD EPYC).", "r²SCAN+rVV10 potentials and edges of a bulk crystal in our DFT code (2 atoms): 3 s on 16 vCPUs (AMD EPYC).", "HSE06 band edges of a bulk crystal in our DFT code (2 atoms): 5 s on 16 vCPUs (AMD EPYC).", "r²SCAN+rVV10 relaxation of a slab in our DFT code, 3 runs (54 to 118 atoms): 141 to 517 s each on 16 vCPUs (Intel Xeon).", "r²SCAN+rVV10 single point of a slab in our DFT code (118 atoms): 223 s on 60 vCPUs (AMD EPYC).", "r²SCAN+rVV10 single point of a slab in our DFT code, 2 runs (54 to 64 atoms): 68 to 145 s each on 16 vCPUs (Intel Xeon)."]}